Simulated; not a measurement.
{"series": "Thermal ALD from Ru(CO)5 and AlCl3 and then H2", "what_changes": "the film or its face", "about": "These values are gathered from the members' own records, and the series may have further members that aren't given here. A pair of members is compared in the methods that have both. The methods disagree on it if two put it in opposite orders, each by more than any stated margin, and it's otherwise too close to tell if one is within that margin. Signs are counted likewise. A percentage is null where the mean size is within the margin. Agreement between methods doesn't show that they're right.", "quantities": [{"quantity": "the lowest temperature at which the precursor by itself goes on depositing its metal, or a carbide, nitride, oxide or phosphide of it, in K", "methods_and_checks": ["Our own mean-field simulations of thermal ALD on one face of the film, every 25 °C from 50 to 650 °C, with rate constants from plane-wave DFT: rev-vdW-DF2's structures and vibrations, and each functional's single points. Doses are 10 Pa of the precursor for 2 s and 100 Pa of each co-reactant for 10 s. optB88-vdW is close kin to rev-vdW-DF2, and RPBE has no dispersion, which can give a molecule a false barrier to landing. The model has only the film's own surface and buries free carbon only where a quantity says so, so it can miss the decomposition that ends a real window. It assumes that by-products never return, so that an uphill cycle can run, that a dose of Si or B limits itself, and that just one layer of a compound film can react in a cycle, and mixes freely. It also assumes that H and a co-reactant's own species don't crowd the precursor's, though in DFT's layers they do. Many windows rest on that, so a note gives rev-vdW-DF2's value with shared crowding where it differs. Each cycle has its own list of steps, whose choice can change a carbon-bearing precursor's growth hundreds of times, and decide whether there is any. A full layer can jam, since a step's products need their whole size in it, which can give a false lack of growth. Growth can be very sensitive to those sizes: making one residue 7% smaller cut one cycle's a hundredfold, and giving fragments that differ only in H their own sizes, in place of one, moved some onsets by over 200 K, in several functionals alike. Growth counts as the film's where it's near its composition, the precursor doesn't go on depositing with its residues, and no one foreign solid stays favoured, with over one atom a nm² of its foreign elements on the face, through all the doses (in unlimited growth, the precursor's) of the last cycle, or of most of the last ones where they swing. One usually is after some dose, so a real film may be impure. Growth doesn't count as self-limited where a longer dose of the precursor, or of a co-reactant with Al or Zn, was found to raise the deposit steeply, to several layers. All four functionals put every checked deposition from a halide, a carbonyl or RuO4 too far uphill, by about half of its enthalpy's mean size, so a lack of growth, or etching, may be false even where they agree. This model missed our pass mark against published processes (70% of each outcome right, and temperatures within 50 K, better than guessing their median and 75% in order). So did an earlier version, whose cases guided its changes. It ran at its own doses, on flat faces, and is fitted to no case, but wasn't built blind to any. Growth counted, self-limited or not, at any temperature that the paper tried, unless one foreign solid stayed favoured. The figures are rev-vdW-DF2's. Its new cases are too few for a pass. Of 6 processes that grew the metal, it grew it in 3, but all of those are just old cases with one more dose. In 6 that grew an oxide or a nitride, it grew no metal, but nothing else either. For 7 precursors, its temperatures of decomposition were a mean 219 K from the published ones (42% of the absolute temperature; +162 K with its sign), or 120 K (23%; +40 K) if their carbon can become graphite, against 85 K for guessing their median. Many of the published ones are only upper bounds, and one is disputed. On the old cases, which are no test of the changes, it grew the metal in 19 of the 24 that did (RPBE in 4, and rev-vdW-DF2 in 2 if every adsorbate crowds every other), and wrongly in 3 of the 11 that didn't. It was off by 78 K (16%; +58 K) in 18 lowest reported temperatures of growth, against 47 K for guessing, and by 267 K (50%; +255 K) in 8 of decomposition, or 126 K (24%; +37 K) with graphite, against 86 K. Temperatures outside 50 to 650 °C count as those ends, and without graphite 9 of the 15 precursors didn't decompose below 650 °C. Most of the processes that grew the metal burn the ligands of Ru, Rh or Ir, and none confirms the model's growth from a chloride, or of a silicide or an aluminide. The model also missed our pass mark on published processes for Co, Cu, Ni, Pt, W and four nitrides, with no silicide or aluminide among them. They were listed beforehand, but the model was then changed after runs on closely related cycles, and a few weren't calculated. In rev-vdW-DF2 it grew the metal in 13 of 15 that did (7 if every adsorbate crowds every other, and 4 in RPBE), though two of those were only a Cu precursor's own decomposition. The count stayed at 13 until more of nitrogen's steps were added, which made it 14, but that came after these results had been seen, so the gain is no test. It grew the metal in just 2 of 12 more that had been set aside as poorer tests. It grew a conducting nitride in 2 of 10 that did, and only from 450 °C. Of 28 that gave an oxide, another nitride or nothing, it wrongly grew the conductor in 11 (4 with that crowding), and nothing in 14. With O₂ or O₃ as the only co-reactant, all 12 processes of Co, Cu, Ni and W really gave oxides, but it gave the metal in 7. It was off by a mean 122 K (23% of the absolute temperature; +89 K with its sign) in 11 lowest reported temperatures of growth, most of all on the nitrides, against 79 K for guessing their median. In 11 temperatures of decomposition, many only bounds and none on Cu or Ni, it was off by 264 K (51%; +264 K), or 135 K (26%; +84 K) with graphite, against 66 K. Those figures count as 650 °C the 2 that didn't grow below that, and the 7 that didn't decompose (1 with graphite)."], "members": [{"member": "RuAl(100)", "note": "Any metal from the precursor by itself grows at this compound face's rates, though it would soon cover the face, so such growth may be false. The precursor's carbon has no sink in the model's main runs, so any that stays shuts the face, and limits the growth by assumption. A lack of deposition by the precursor alone, or a window's upper end, is therefore no sign that it's stable. In the other limit, if its carbon can also become graphite with no barrier, which may be too easy, the precursor alone first goes on depositing at 425 °C in rev-vdW-DF2. Only bare C atoms and chains become graphite, so any other fragments can jam the face, and delay that by over 100 K.", "rev-vdW-DF2": 698.0, "r²SCAN+rVV10": 773.0, "optB88-vdW": 698.0, "RPBE": 798.0}, {"member": "RuAl(110)", "note": "Perhaps lower in RPBE. Any metal from the precursor by itself grows at this compound face's rates, though it would soon cover the face, so such growth may be false. The precursor's carbon has no sink in the model's main runs, so any that stays shuts the face, and limits the growth by assumption. A lack of deposition by the precursor alone, or a window's upper end, is therefore no sign that it's stable. In the other limit, if its carbon can also become graphite with no barrier, which may be too easy, the precursor alone first goes on depositing at 125 °C in rev-vdW-DF2. Only bare C atoms and chains become graphite, so any other fragments can jam the face, and delay that by over 100 K.", "rev-vdW-DF2": 398.0, "r²SCAN+rVV10": 423.0, "optB88-vdW": 373.0, "RPBE": 323.0}], "agreement": {"margin": 25.0, "all methods but RPBE": {"on_each_member's_sign": {"agree": 2, "disagree": 0}, "on_each_pair's_order": {"agree": 1, "disagree": 0}}, "all methods": {"on_each_member's_sign": {"agree": 2, "disagree": 0}, "on_each_pair's_order": {"agree": 1, "disagree": 0}}, "r²SCAN+rVV10 against rev-vdW-DF2": {"on_each_member's_sign": {"agree": 2, "disagree": 0}, "on_each_pair's_order": {"agree": 1, "disagree": 0}, "mean_difference": 50.0, "mean_absolute_difference_as_percent_of_the_mean_size": 9.1, "mean_absolute_difference_in_changes_between_members_as_percent_of_their_mean_size": 16.7}, "optB88-vdW against rev-vdW-DF2": {"on_each_member's_sign": {"agree": 2, "disagree": 0}, "on_each_pair's_order": {"agree": 1, "disagree": 0}, "mean_difference": -12.5, "mean_absolute_difference_as_percent_of_the_mean_size": 2.3, "mean_absolute_difference_in_changes_between_members_as_percent_of_their_mean_size": 8.3}, "RPBE against rev-vdW-DF2": {"on_each_member's_sign": {"agree": 2, "disagree": 0}, "on_each_pair's_order": {"agree": 1, "disagree": 0}, "mean_difference": 12.5, "mean_absolute_difference_as_percent_of_the_mean_size": 16.0, "mean_absolute_difference_in_changes_between_members_as_percent_of_their_mean_size": 58.3}}}, {"quantity": "the lowest temperature at which the precursor by itself goes on depositing if its carbon can also become graphite with no barrier, in K", "methods_and_checks": ["Our own mean-field simulations of thermal ALD on one face of the film, every 25 °C from 50 to 650 °C, with rate constants from plane-wave DFT: rev-vdW-DF2's structures and vibrations, and each functional's single points. Doses are 10 Pa of the precursor for 2 s and 100 Pa of each co-reactant for 10 s. optB88-vdW is close kin to rev-vdW-DF2, and RPBE has no dispersion, which can give a molecule a false barrier to landing. The model has only the film's own surface and buries free carbon only where a quantity says so, so it can miss the decomposition that ends a real window. It assumes that by-products never return, so that an uphill cycle can run, that a dose of Si or B limits itself, and that just one layer of a compound film can react in a cycle, and mixes freely. It also assumes that H and a co-reactant's own species don't crowd the precursor's, though in DFT's layers they do. Many windows rest on that, so a note gives rev-vdW-DF2's value with shared crowding where it differs. Each cycle has its own list of steps, whose choice can change a carbon-bearing precursor's growth hundreds of times, and decide whether there is any. A full layer can jam, since a step's products need their whole size in it, which can give a false lack of growth. Growth can be very sensitive to those sizes: making one residue 7% smaller cut one cycle's a hundredfold, and giving fragments that differ only in H their own sizes, in place of one, moved some onsets by over 200 K, in several functionals alike. Growth counts as the film's where it's near its composition, the precursor doesn't go on depositing with its residues, and no one foreign solid stays favoured, with over one atom a nm² of its foreign elements on the face, through all the doses (in unlimited growth, the precursor's) of the last cycle, or of most of the last ones where they swing. One usually is after some dose, so a real film may be impure. Growth doesn't count as self-limited where a longer dose of the precursor, or of a co-reactant with Al or Zn, was found to raise the deposit steeply, to several layers. All four functionals put every checked deposition from a halide, a carbonyl or RuO4 too far uphill, by about half of its enthalpy's mean size, so a lack of growth, or etching, may be false even where they agree. This model missed our pass mark against published processes (70% of each outcome right, and temperatures within 50 K, better than guessing their median and 75% in order). So did an earlier version, whose cases guided its changes. It ran at its own doses, on flat faces, and is fitted to no case, but wasn't built blind to any. Growth counted, self-limited or not, at any temperature that the paper tried, unless one foreign solid stayed favoured. The figures are rev-vdW-DF2's. Its new cases are too few for a pass. Of 6 processes that grew the metal, it grew it in 3, but all of those are just old cases with one more dose. In 6 that grew an oxide or a nitride, it grew no metal, but nothing else either. For 7 precursors, its temperatures of decomposition were a mean 219 K from the published ones (42% of the absolute temperature; +162 K with its sign), or 120 K (23%; +40 K) if their carbon can become graphite, against 85 K for guessing their median. Many of the published ones are only upper bounds, and one is disputed. On the old cases, which are no test of the changes, it grew the metal in 19 of the 24 that did (RPBE in 4, and rev-vdW-DF2 in 2 if every adsorbate crowds every other), and wrongly in 3 of the 11 that didn't. It was off by 78 K (16%; +58 K) in 18 lowest reported temperatures of growth, against 47 K for guessing, and by 267 K (50%; +255 K) in 8 of decomposition, or 126 K (24%; +37 K) with graphite, against 86 K. Temperatures outside 50 to 650 °C count as those ends, and without graphite 9 of the 15 precursors didn't decompose below 650 °C. Most of the processes that grew the metal burn the ligands of Ru, Rh or Ir, and none confirms the model's growth from a chloride, or of a silicide or an aluminide. The model also missed our pass mark on published processes for Co, Cu, Ni, Pt, W and four nitrides, with no silicide or aluminide among them. They were listed beforehand, but the model was then changed after runs on closely related cycles, and a few weren't calculated. In rev-vdW-DF2 it grew the metal in 13 of 15 that did (7 if every adsorbate crowds every other, and 4 in RPBE), though two of those were only a Cu precursor's own decomposition. The count stayed at 13 until more of nitrogen's steps were added, which made it 14, but that came after these results had been seen, so the gain is no test. It grew the metal in just 2 of 12 more that had been set aside as poorer tests. It grew a conducting nitride in 2 of 10 that did, and only from 450 °C. Of 28 that gave an oxide, another nitride or nothing, it wrongly grew the conductor in 11 (4 with that crowding), and nothing in 14. With O₂ or O₃ as the only co-reactant, all 12 processes of Co, Cu, Ni and W really gave oxides, but it gave the metal in 7. It was off by a mean 122 K (23% of the absolute temperature; +89 K with its sign) in 11 lowest reported temperatures of growth, most of all on the nitrides, against 79 K for guessing their median. In 11 temperatures of decomposition, many only bounds and none on Cu or Ni, it was off by 264 K (51%; +264 K), or 135 K (26%; +84 K) with graphite, against 66 K. Those figures count as 650 °C the 2 that didn't grow below that, and the 7 that didn't decompose (1 with graphite)."], "members": [{"member": "RuAl(100)", "note": "Any metal from the precursor by itself grows at this compound face's rates, though it would soon cover the face, so such growth may be false. The precursor's carbon has no sink in the model's main runs, so any that stays shuts the face, and limits the growth by assumption. A lack of deposition by the precursor alone, or a window's upper end, is therefore no sign that it's stable. In the other limit, if its carbon can also become graphite with no barrier, which may be too easy, the precursor alone first goes on depositing at 425 °C in rev-vdW-DF2. Only bare C atoms and chains become graphite, so any other fragments can jam the face, and delay that by over 100 K.", "rev-vdW-DF2": 698.0, "r²SCAN+rVV10": 773.0, "optB88-vdW": 698.0, "RPBE": 798.0}, {"member": "RuAl(110)", "note": "Perhaps lower in RPBE. Any metal from the precursor by itself grows at this compound face's rates, though it would soon cover the face, so such growth may be false. The precursor's carbon has no sink in the model's main runs, so any that stays shuts the face, and limits the growth by assumption. A lack of deposition by the precursor alone, or a window's upper end, is therefore no sign that it's stable. In the other limit, if its carbon can also become graphite with no barrier, which may be too easy, the precursor alone first goes on depositing at 125 °C in rev-vdW-DF2. Only bare C atoms and chains become graphite, so any other fragments can jam the face, and delay that by over 100 K.", "rev-vdW-DF2": 398.0, "r²SCAN+rVV10": 423.0, "optB88-vdW": 373.0, "RPBE": 323.0}], "agreement": {"margin": 25.0, "all methods but RPBE": {"on_each_member's_sign": {"agree": 2, "disagree": 0}, "on_each_pair's_order": {"agree": 1, "disagree": 0}}, "all methods": {"on_each_member's_sign": {"agree": 2, "disagree": 0}, "on_each_pair's_order": {"agree": 1, "disagree": 0}}, "r²SCAN+rVV10 against rev-vdW-DF2": {"on_each_member's_sign": {"agree": 2, "disagree": 0}, "on_each_pair's_order": {"agree": 1, "disagree": 0}, "mean_difference": 50.0, "mean_absolute_difference_as_percent_of_the_mean_size": 9.1, "mean_absolute_difference_in_changes_between_members_as_percent_of_their_mean_size": 16.7}, "optB88-vdW against rev-vdW-DF2": {"on_each_member's_sign": {"agree": 2, "disagree": 0}, "on_each_pair's_order": {"agree": 1, "disagree": 0}, "mean_difference": -12.5, "mean_absolute_difference_as_percent_of_the_mean_size": 2.3, "mean_absolute_difference_in_changes_between_members_as_percent_of_their_mean_size": 8.3}, "RPBE against rev-vdW-DF2": {"on_each_member's_sign": {"agree": 2, "disagree": 0}, "on_each_pair's_order": {"agree": 1, "disagree": 0}, "mean_difference": 12.5, "mean_absolute_difference_as_percent_of_the_mean_size": 16.0, "mean_absolute_difference_in_changes_between_members_as_percent_of_their_mean_size": 58.3}}}, {"quantity": "the width of the film's window of self-limited growth up to 400 °C, in K (25 for each temperature in it)", "methods_and_checks": ["Our own mean-field simulations of thermal ALD on one face of the film, every 25 °C from 50 to 650 °C, with rate constants from plane-wave DFT: rev-vdW-DF2's structures and vibrations, and each functional's single points. Doses are 10 Pa of the precursor for 2 s and 100 Pa of each co-reactant for 10 s. optB88-vdW is close kin to rev-vdW-DF2, and RPBE has no dispersion, which can give a molecule a false barrier to landing. The model has only the film's own surface and buries free carbon only where a quantity says so, so it can miss the decomposition that ends a real window. It assumes that by-products never return, so that an uphill cycle can run, that a dose of Si or B limits itself, and that just one layer of a compound film can react in a cycle, and mixes freely. It also assumes that H and a co-reactant's own species don't crowd the precursor's, though in DFT's layers they do. Many windows rest on that, so a note gives rev-vdW-DF2's value with shared crowding where it differs. Each cycle has its own list of steps, whose choice can change a carbon-bearing precursor's growth hundreds of times, and decide whether there is any. A full layer can jam, since a step's products need their whole size in it, which can give a false lack of growth. Growth can be very sensitive to those sizes: making one residue 7% smaller cut one cycle's a hundredfold, and giving fragments that differ only in H their own sizes, in place of one, moved some onsets by over 200 K, in several functionals alike. Growth counts as the film's where it's near its composition, the precursor doesn't go on depositing with its residues, and no one foreign solid stays favoured, with over one atom a nm² of its foreign elements on the face, through all the doses (in unlimited growth, the precursor's) of the last cycle, or of most of the last ones where they swing. One usually is after some dose, so a real film may be impure. Growth doesn't count as self-limited where a longer dose of the precursor, or of a co-reactant with Al or Zn, was found to raise the deposit steeply, to several layers. All four functionals put every checked deposition from a halide, a carbonyl or RuO4 too far uphill, by about half of its enthalpy's mean size, so a lack of growth, or etching, may be false even where they agree. This model missed our pass mark against published processes (70% of each outcome right, and temperatures within 50 K, better than guessing their median and 75% in order). So did an earlier version, whose cases guided its changes. It ran at its own doses, on flat faces, and is fitted to no case, but wasn't built blind to any. Growth counted, self-limited or not, at any temperature that the paper tried, unless one foreign solid stayed favoured. The figures are rev-vdW-DF2's. Its new cases are too few for a pass. Of 6 processes that grew the metal, it grew it in 3, but all of those are just old cases with one more dose. In 6 that grew an oxide or a nitride, it grew no metal, but nothing else either. For 7 precursors, its temperatures of decomposition were a mean 219 K from the published ones (42% of the absolute temperature; +162 K with its sign), or 120 K (23%; +40 K) if their carbon can become graphite, against 85 K for guessing their median. Many of the published ones are only upper bounds, and one is disputed. On the old cases, which are no test of the changes, it grew the metal in 19 of the 24 that did (RPBE in 4, and rev-vdW-DF2 in 2 if every adsorbate crowds every other), and wrongly in 3 of the 11 that didn't. It was off by 78 K (16%; +58 K) in 18 lowest reported temperatures of growth, against 47 K for guessing, and by 267 K (50%; +255 K) in 8 of decomposition, or 126 K (24%; +37 K) with graphite, against 86 K. Temperatures outside 50 to 650 °C count as those ends, and without graphite 9 of the 15 precursors didn't decompose below 650 °C. Most of the processes that grew the metal burn the ligands of Ru, Rh or Ir, and none confirms the model's growth from a chloride, or of a silicide or an aluminide. The model also missed our pass mark on published processes for Co, Cu, Ni, Pt, W and four nitrides, with no silicide or aluminide among them. They were listed beforehand, but the model was then changed after runs on closely related cycles, and a few weren't calculated. In rev-vdW-DF2 it grew the metal in 13 of 15 that did (7 if every adsorbate crowds every other, and 4 in RPBE), though two of those were only a Cu precursor's own decomposition. The count stayed at 13 until more of nitrogen's steps were added, which made it 14, but that came after these results had been seen, so the gain is no test. It grew the metal in just 2 of 12 more that had been set aside as poorer tests. It grew a conducting nitride in 2 of 10 that did, and only from 450 °C. Of 28 that gave an oxide, another nitride or nothing, it wrongly grew the conductor in 11 (4 with that crowding), and nothing in 14. With O₂ or O₃ as the only co-reactant, all 12 processes of Co, Cu, Ni and W really gave oxides, but it gave the metal in 7. It was off by a mean 122 K (23% of the absolute temperature; +89 K with its sign) in 11 lowest reported temperatures of growth, most of all on the nitrides, against 79 K for guessing their median. In 11 temperatures of decomposition, many only bounds and none on Cu or Ni, it was off by 264 K (51%; +264 K), or 135 K (26%; +84 K) with graphite, against 66 K. Those figures count as 650 °C the 2 that didn't grow below that, and the 7 that didn't decompose (1 with graphite)."], "members": [{"member": "RuAl(100)", "note": "Any metal from the precursor by itself grows at this compound face's rates, though it would soon cover the face, so such growth may be false. The precursor's carbon has no sink in the model's main runs, so any that stays shuts the face, and limits the growth by assumption. A lack of deposition by the precursor alone, or a window's upper end, is therefore no sign that it's stable. In the other limit, if its carbon can also become graphite with no barrier, which may be too easy, the precursor alone first goes on depositing at 425 °C in rev-vdW-DF2. Only bare C atoms and chains become graphite, so any other fragments can jam the face, and delay that by over 100 K.", "rev-vdW-DF2": 0.0, "r²SCAN+rVV10": 0.0, "optB88-vdW": 0.0, "RPBE": 0.0}, {"member": "RuAl(110)", "note": "Any metal from the precursor by itself grows at this compound face's rates, though it would soon cover the face, so such growth may be false. The precursor's carbon has no sink in the model's main runs, so any that stays shuts the face, and limits the growth by assumption. A lack of deposition by the precursor alone, or a window's upper end, is therefore no sign that it's stable. In the other limit, if its carbon can also become graphite with no barrier, which may be too easy, the precursor alone first goes on depositing at 125 °C in rev-vdW-DF2. Only bare C atoms and chains become graphite, so any other fragments can jam the face, and delay that by over 100 K.", "rev-vdW-DF2": 0.0, "r²SCAN+rVV10": 0.0, "optB88-vdW": 0.0, "RPBE": 0.0}], "agreement": {"margin": 25.0, "all methods but RPBE": {"on_each_member's_sign": {"agree": 0, "disagree": 0, "too_close_to_tell": 2}, "on_each_pair's_order": {"agree": 0, "disagree": 0, "too_close_to_tell": 1}}, "all methods": {"on_each_member's_sign": {"agree": 0, "disagree": 0, "too_close_to_tell": 2}, "on_each_pair's_order": {"agree": 0, "disagree": 0, "too_close_to_tell": 1}}, "r²SCAN+rVV10 against rev-vdW-DF2": {"on_each_member's_sign": {"agree": 0, "disagree": 0, "too_close_to_tell": 2}, "on_each_pair's_order": {"agree": 0, "disagree": 0, "too_close_to_tell": 1}, "mean_difference": 0.0, "mean_absolute_difference_as_percent_of_the_mean_size": null, "mean_absolute_difference_in_changes_between_members_as_percent_of_their_mean_size": null}, "optB88-vdW against rev-vdW-DF2": {"on_each_member's_sign": {"agree": 0, "disagree": 0, "too_close_to_tell": 2}, "on_each_pair's_order": {"agree": 0, "disagree": 0, "too_close_to_tell": 1}, "mean_difference": 0.0, "mean_absolute_difference_as_percent_of_the_mean_size": null, "mean_absolute_difference_in_changes_between_members_as_percent_of_their_mean_size": null}, "RPBE against rev-vdW-DF2": {"on_each_member's_sign": {"agree": 0, "disagree": 0, "too_close_to_tell": 2}, "on_each_pair's_order": {"agree": 0, "disagree": 0, "too_close_to_tell": 1}, "mean_difference": 0.0, "mean_absolute_difference_as_percent_of_the_mean_size": null, "mean_absolute_difference_in_changes_between_members_as_percent_of_their_mean_size": null}}}]}